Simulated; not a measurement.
{"series": "The size of Tc on a site of Ga in crystals with a gap, at the charge 0", "what_changes": "the host", "about": "These values are gathered from the members' own records, and the series may have further members that aren't given here. A pair of members is compared in the methods that have both. The methods disagree on it if two put it in opposite orders, each by more than any stated margin, and it's otherwise too close to tell if one is within that margin. Signs are counted likewise. A percentage is null where the mean size is within the margin. Agreement between methods doesn't show that they're right.", "quantities": [{"quantity": "the relaxation volume, in Å³", "methods_and_checks": ["Plane-wave PAW DFT, from supercells' stresses, with each method on its own lattice. Against measurements, and as a share of their mean size, HSE06 missed the volumes of 12 dopants in Si, Ge, GaAs and diamond by 20% on average, the pressure shifts of 16 levels in Si, Ge, GaAs and InP by 19%, and the traceless dipoles of 6 defects in Si and diamond by 26%, with every clear sign right. Most of those levels' shifts are largely the band's own. No other host was checked, and so no oxide or nitride."], "members": [{"member": "In0.5Ga0.5As ordered in (001) planes", "HSE06": -3.2, "DD-r²SCAN": -2.4, "r²SCAN": -2.4}, {"member": "crystalline InGaZnO4 with Ga and Zn ordered", "HSE06": 7.0, "DD-r²SCAN": 7.2, "r²SCAN": 7.0}, {"member": "wurtzite GaN", "HSE06": 3.7, "DD-r²SCAN": 3.9, "r²SCAN": 3.9}, {"member": "zinc-blende GaAs", "HSE06": -2.2, "DD-r²SCAN": -1.6, "r²SCAN": -1.6}, {"member": "zinc-blende GaP", "HSE06": -2.7, "DD-r²SCAN": -2.2, "r²SCAN": -2.3}, {"member": "β-Ga2O3", "HSE06": 4.6, "DD-r²SCAN": 5.0, "r²SCAN": 5.0}], "agreement": {"margin": 0.7, "all methods": {"on_each_member's_sign": {"agree": 6, "disagree": 0}, "on_each_pair's_order": {"agree": 13, "disagree": 0, "too_close_to_tell": 2}}, "DD-r²SCAN against HSE06": {"on_each_member's_sign": {"agree": 6, "disagree": 0}, "on_each_pair's_order": {"agree": 13, "disagree": 0, "too_close_to_tell": 2}, "mean_difference": 0.45, "mean_absolute_difference_as_percent_of_the_mean_size": 11.5, "mean_absolute_difference_in_changes_between_members_as_percent_of_their_mean_size": 5.5}, "r²SCAN against HSE06": {"on_each_member's_sign": {"agree": 6, "disagree": 0}, "on_each_pair's_order": {"agree": 13, "disagree": 0, "too_close_to_tell": 2}, "mean_difference": 0.4, "mean_absolute_difference_as_percent_of_the_mean_size": 10.3, "mean_absolute_difference_in_changes_between_members_as_percent_of_their_mean_size": 6.6}}}]}